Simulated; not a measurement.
{"formula": "Li3AgAt4", "space_group": "I-42m", "property": "orbital make-up of the electronic states", "method": {"name": "r²SCAN+rVV10, with Löwdin's projections of the states", "program": "our DFT code", "known_error": "In our tests on 61 crystals, our DFT code and VASP agreed within 0.05 eV on a centre and 1 point on a share nine times in ten, but another choice of orbitals often changes a share by 10 to 60% of itself, and typically moves a centre by 0.1 eV, or by 0.3 for an early metal's d and 0.7 for a metal's p."}, "notes": ["Our DFT code projects the states on free atoms' orbitals, made orthogonal by Löwdin's method, and our own script averages over energy, so counts and shares are approximate.", "A shell's centre is the mean energy of the middle 80% of its filled states, over all its element's atoms, and its marks are the means around their 10% and 90% points. Its count includes its share of the bonds, so a formally empty shell has one too.", "Energies are from the valence-band top, and states are counted down to −12 eV, or −17 for At 6p. A shell may have gaps between its marks, so its centre is a mean and needn't be a level. Weight in a distant band can pull a mark far out, and the centre too.", "The shares of the highest filled and the lowest empty state are means over any states that are degenerate with them. Those within 0.3 eV can differ, since a flatter band nearby can outweigh that state.", "These states are calculated without spin–orbit coupling, which would split At 6p.", "The remaining notes are on the crystal's structure and ground state.", "Nearly all the compounds of At from which the hull is built are copies of like elements' compounds, so a missing competing phase is likelier than usual.", "Spin–orbit coupling, left out unless a result names it, is strong in At. In our r²SCAN tests it raised four astatides' formation energies by 0.2 eV per At atom, lowered KAtF₄'s by as much, and narrowed the astatides' gaps by up to 0.9 eV.", "The gap in r²SCAN+rVV10 is typically 20 to 30% too narrow, by our tests.", "With spin–orbit coupling a gap in r²SCAN+rVV10 is usually too narrow, so it needn't be nearer the real one than the gap without."], "caution": "Some of these results are doubtful; see the notes after them.", "values": {"filled_shells": {"Ag 4d": {"electrons_per_atom": 9.9, "centre_eV": -2.57, "lower_mark_eV": -3.1, "upper_mark_eV": -0.8}, "At 6p": {"electrons_per_atom": 5.6, "centre_eV": -1.47, "lower_mark_eV": -2.9, "upper_mark_eV": -0.4}}, "shares_within_0.3_eV_of_the_valence_band_top_percent": {"At 6p": 82, "Ag 4d": 17, "the rest": 2}, "shares_within_0.3_eV_of_the_conduction_band_bottom_percent": {"At 6p": 8, "the rest": 92}, "shares_of_the_highest_filled_state_percent": {"At 6p": 85, "Ag 4d": 14, "the rest": 1}, "shares_of_the_lowest_empty_state_percent": {"At 6p": 4, "the rest": 96}}, "structure": {"cell": {"a": 6.592, "c": 13.171}, "sites": [["Li", "2a", 0, 0, 0], ["Li", "4d", 0, 0.5, 0.25], ["Ag", "2b", 0, 0, 0.5], ["At", "8i", 0.2444, 0.2444, 0.1275]], "relaxed_in": "r²SCAN+rVV10", "starting_structure": "a guess, made by putting other elements into another crystal's structure, with its cell estimated from like compounds, by learned potentials and a fit to DFT's volumes"}, "ground_state": {"method": "r²SCAN+rVV10", "program": "our DFT code", "energy_above_hull_meV_per_atom": 26, "magnetic_order": "none"}, "notes_on_the_results": {"notes": ["The rest of the states lies in shells that aren't named, such as most elements' outer s, or in no orbital, as between the atoms. At the conduction-band bottom it is so large that the named shells are a poor description. Most metals' empty p shells aren't projected on, so their neighbours' counts and shares take in part of that weight."]}, "run_times": {"this_property": ["Our DFT code, r²SCAN+rVV10 single point with density of states (8 atoms, 5×5×5 k-mesh, 10×10×10 k-mesh for the density of states): 44 s on 16 vCPUs (Intel Xeon)."]}}